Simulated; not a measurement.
{"property": "energy of a planar fault", "host": "CdTe", "host_structure": "zinc-blende", "fault": "antiphase boundary on (1 1 0)", "condition": "2×10²⁰ free electrons per cm³", "series": ["The antiphase boundary on (1 1 0) in zinc-blende CdTe, by free carriers"], "definition": "The energy is the excess over the perfect crystal, for each unit of the fault's area. The two elements change places across the boundary, so that as built like atoms bond, as many of each. As it relaxed, its two sides moved 0.8 Å sideways from the ideal structure's. The carriers have a uniform background of opposite charge in place of dopants, in the neutral crystal's lattice. The smearing weakens their binding, and a deep level can draw only on the carriers of this short cell.", "method": "r²SCAN, with plane waves and PAW, in a periodic cell of 52 atoms with no vacuum, and two boundaries in its 61 Å. Its structure was searched for in the unstrained neutral crystal. The learned potential PET-MAD relaxed 4 shaken starts, and 4 in cells doubled in the plane. r²SCAN relaxed the ideal structure, the potential's lowest and a shake of the best, with the atoms and the cell's third vector free. No atom was added or removed. The best was then shaken and relaxed again with the free carriers, so a quite different form that this favours would be missed. The plane waves faded out smoothly about a cutoff of 390 eV, with Gaussian smearing of 0.1 eV, and energies are taken to zero width. It was relaxed on 11×8×1 k-points, and its energy is on 22×16×2. The DFT code's search for lower electronic states ran on each final structure, on the coarser mesh, and included magnetic ones. HSE06, PBEsol and LDA repeated it as single points on r²SCAN's structures, at 300, 300 and 300 eV. The structures were scaled by 0.990 for PBEsol and 0.977 for LDA, which brings the pure host to that functional's own volume. HSE06 took the coarser mesh, and its energies add r²SCAN's change from that to the finer one. There is no spin–orbit coupling, and no vibration or temperature. Neighbours are listed out to 3.46 Å, or to 1.22 times the nearest one's distance if that is more.", "known_errors": "Boundaries of this sort haven't been checked against measurements. Cells half as long again moved 14 faults' energies by 1.2 mJ/m² (0.5%) on average, and at most by 9 (2.5%). A search with about three times the starts changed none of 19 boundaries drawn at random. The effect of strain or of carriers hasn't been checked against measurements.", "fault_energy_mJ_per_m2": {"r2SCAN": 947, "HSE06": 979, "PBEsol": 866, "LDA": 892}, "agreement": "The methods agree on the sign. They span 113, or 12% of their mean size.", "at_the_fault_r2SCAN": {"energy_for_each_cell_of_the_plane_meV": 1796.8, "area_of_that_cell_ang2": 30.41, "on_the_coarser_mesh_mJ_per_m2": 947, "expansion_along_the_normal_ang": 0.144, "nearest_inequivalent_atoms": [{"element": "Te", "height_ang": -3.61, "neighbours_ang": "1 Cd at 2.816, 2 Cd at 2.824, 1 Cd at 2.902", "bader_charge_e": -0.63}, {"element": "Cd", "height_ang": -3.52, "neighbours_ang": "2 Te at 2.824, 1 Te at 2.874, 1 Te at 2.909", "bader_charge_e": 0.61}, {"element": "Te", "height_ang": -1.3, "neighbours_ang": "1 Te at 2.838, 1 Cd at 2.909, 2 Cd at 2.960", "bader_charge_e": -0.35}, {"element": "Cd", "height_ang": -0.99, "neighbours_ang": "1 Cd at 2.656, 1 Te at 2.902, 2 Te at 2.960", "bader_charge_e": 0.34}]}, "perfect_crystal_r2SCAN": {"space_group": "F-43m (216)", "unstrained_cell_to_which_the_indices_refer": {"a_ang": 6.558, "b_ang": 6.558, "c_ang": 6.558, "alpha": 90.0, "beta": 90.0, "gamma": 90.0}, "bulk_modulus_at_fixed_shape_and_sites_GPa": 40, "unstrained_gap_eV": 1.17, "atoms": [{"element": "Cd", "neighbours_ang": "4 Te at 2.839", "bader_charge_e": 0.61}, {"element": "Te", "neighbours_ang": "4 Cd at 2.839", "bader_charge_e": -0.62}]}, "structure_r2SCAN": {"space_group": "P2_1/m (11)", "cell_ang": [[4.637, 0.0, 0.0], [0.0, 6.558, 0.0], [0.0, 0.0, 60.568]], "atoms_ang": ["Cd 2.323 3.681 1.023", "Te 0.005 5.321 1.004", "Cd 0.005 0.410 3.315", "Te 2.323 2.049 3.342", "Cd 2.324 3.680 5.685", "Te 0.005 5.319 5.615", "Cd 0.004 0.414 7.919", "Te 2.323 2.054 8.006", "Cd 2.326 3.757 10.321", "Te 0.007 5.366 10.232", "Cd -0.004 0.064 12.848", "Te 2.316 1.879 12.542", "Te 2.322 3.037 15.134", "Cd 0.006 4.852 14.828", "Te -0.005 -0.450 17.445", "Cd 2.312 1.159 17.355", "Te 2.316 2.862 19.670", "Cd -0.002 4.502 19.758", "Te -0.003 -0.403 22.061", "Cd 2.315 1.237 21.991", "Te 2.316 2.867 24.334", "Cd -0.003 4.506 24.361", "Te -0.003 -0.405 26.672", "Cd 2.316 1.235 26.653", "Te 2.316 2.868 28.980", "Cd -0.003 4.507 28.980", "Te -0.003 -0.405 31.288", "Cd 2.316 1.235 31.307", "Te 2.316 2.867 33.626", "Cd -0.003 4.506 33.599", "Te -0.003 -0.403 35.899", "Cd 2.315 1.237 35.969", "Te 2.316 2.862 38.290", "Cd -0.002 4.502 38.202", "Te -0.005 -0.450 40.516", "Cd 2.312 1.159 40.605", "Te 2.322 3.037 42.826", "Cd 0.006 4.852 43.132", "Cd -0.004 0.064 45.112", "Te 2.316 1.879 45.418", "Cd 2.326 3.757 47.639", "Te 0.007 5.366 47.729", "Cd 0.004 0.414 50.042", "Te 2.323 2.054 49.954", "Cd 2.324 3.680 52.275", "Te 0.005 5.319 52.345", "Cd 0.005 0.410 54.645", "Te 2.323 2.049 54.618", "Cd 2.323 3.681 56.937", "Te 0.005 5.321 56.956", "Cd 0.005 0.409 59.264", "Te 2.323 2.048 59.264"]}, "notes_on_the_results": {"doubts": ["In HSE06 the DFT code warned of excitonic_instability. That is a numerical caution on a cell with little or no gap, and not a finding.", "This boundary is only metastable. In the neutral, unstrained crystal its r²SCAN energy exceeds that of two free faces on its plane."]}, "run_times": ["r²SCAN relaxation of the perfect crystal, in the DFT code (2 atoms): 9 s on 8 vCPUs (AMD EPYC).", "a search of a boundary's structures on the learned potential PET-MAD (52 atoms): 56 s on 16 vCPUs (AMD EPYC).", "r²SCAN relaxation of a fault, with single points of it and of the perfect crystal, in the DFT code (52 atoms): 870 s on 16 vCPUs (AMD EPYC).", "r²SCAN relaxation of a fault under its strain or carriers, with single points of it and of the perfect crystal, in the DFT code, in which at least one calculation stopped for want of memory (52 atoms): 3,669 s on 16 vCPUs (Intel Xeon).", "HSE06 single points on r²SCAN's structures, in the DFT code (52 atoms): 2,796 s on 32 vCPUs (Intel Xeon).", "PBEsol search for the perfect crystal's volume, in the DFT code (2 atoms): 4 s on 8 vCPUs (AMD EPYC).", "PBEsol single points on r²SCAN's structures, in the DFT code (52 atoms): 706 s on 32 vCPUs (Intel Xeon).", "LDA search for the perfect crystal's volume, in the DFT code (2 atoms): 3 s on 8 vCPUs (AMD EPYC).", "LDA single points on r²SCAN's structures, in the DFT code (52 atoms): 1,488 s on 32 vCPUs (Intel Xeon)."]}